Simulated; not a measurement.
{"series": "Local modes of N_O–v_O in orthorhombic Si₂N₂O, by charge", "what_changes": "the charge", "about": "These values are gathered from the members' own records, and the series may have further members that aren't given here. A pair of members is compared in the methods that have both. The methods disagree on it if two put it in opposite orders, each by more than any stated margin, and it's otherwise too close to tell if one is within that margin. Signs are counted likewise. A percentage is null where the mean size is within the margin. Agreement between methods doesn't show that they're right.", "quantities": [{"quantity": "the harmonic wavenumber of the highest local vibrational mode of the defect's light atoms and their neighbours, in cm⁻¹", "methods_and_checks": ["Plane-wave PAW DFT in VASP, by finite displacements, in cells of 64 to 224 sites. Each method relaxes the defect itself, on one fixed lattice. A mode counts as local only outside the host's phonon bands, so a defect with none may still vibrate faster than one whose mode lies in a gap between them. Another method's value is for the mode that is highest in r²SCAN, though it may not be that method's own highest. It's r²SCAN's value times their ratio, which may be from a smaller cell or fewer k-points. A small v is a vacancy. For modes of heavier atoms, r²SCAN passed a check against 45 measured lines in semiconductors, with none in an oxide. It found no mode for one. Its harmonic values of the rest were 2.0% off on average and 9% at worst, and its changes between defects in one host were 8% off, with the right sign in 269 of the 270 that were over 3%. HSE06 was about 2% off, and PBEsol and RPBE 3 to 4% too low."], "members": [{"member": "-1", "note": "In r²SCAN it lies 7% above the host's phonon bands. The light atom with the largest share is N (76%), which is nearest to Si at 1.62 Å and Si at 1.62 Å. Its form may be metastable in r²SCAN.", "r²SCAN": 1297.0, "HSE06": 1311.0, "PBEsol": 1258.0, "RPBE": 1245.0}, {"member": "+1", "note": "In r²SCAN it lies 12% above the host's phonon bands. The light atom with the largest share is N (77%), which is nearest to Si at 1.61 Å and Si at 1.61 Å. Its form may be metastable in r²SCAN.", "r²SCAN": 1353.0, "HSE06": 1378.0, "PBEsol": 1312.0, "RPBE": 1292.0}], "agreement": {"margin": 10.0, "all methods": {"on_each_member's_sign": {"agree": 2, "disagree": 0}, "on_each_pair's_order": {"agree": 1, "disagree": 0}}, "HSE06 against r²SCAN": {"on_each_member's_sign": {"agree": 2, "disagree": 0}, "on_each_pair's_order": {"agree": 1, "disagree": 0}, "mean_difference": 19.5, "mean_absolute_difference_as_percent_of_the_mean_size": 1.5, "mean_absolute_difference_in_changes_between_members_as_percent_of_their_mean_size": 19.6}, "PBEsol against r²SCAN": {"on_each_member's_sign": {"agree": 2, "disagree": 0}, "on_each_pair's_order": {"agree": 1, "disagree": 0}, "mean_difference": -40.0, "mean_absolute_difference_as_percent_of_the_mean_size": 3.0, "mean_absolute_difference_in_changes_between_members_as_percent_of_their_mean_size": 3.6}, "RPBE against r²SCAN": {"on_each_member's_sign": {"agree": 2, "disagree": 0}, "on_each_pair's_order": {"agree": 1, "disagree": 0}, "mean_difference": -56.5, "mean_absolute_difference_as_percent_of_the_mean_size": 4.3, "mean_absolute_difference_in_changes_between_members_as_percent_of_their_mean_size": 16.1}}}]}